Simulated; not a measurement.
{"formula": "La3Cu2Ga4", "space_group": "Cm", "property": "plasma frequency and Fermi velocity", "method": {"name": "r²SCAN", "program": "The DFT code and BoltzTraP2 26.3.1", "known_error": "In our tests on 28 metals, its plasma frequencies missed the measured ones by 13% in the median and were mostly too high, most of all in the magnets Fe and FeSn, at 1.7 and 2.6 times the measured."}, "notes": ["BoltzTraP2 interpolated the bands from 9182 irreducible k-points. The sums over the Fermi surface are at 300 K, without spin–orbit coupling. The plasma frequency is Drude's, unscreened. All electrons are taken to have one mean free path λ, which isn't calculated. Correlations that make electrons heavier are left out."], "structure": {"cell": {"a": 10.908, "b": 4.546, "c": 16.759, "beta": 108.43}, "sites": [["La", "2a", 0, 0, 0], ["La", "2a", 0.0262, 0, 0.4813], ["La", "2a", 0.3274, 0, 0.6562], ["La", "2a", 0.3656, 0, 0.1429], ["La", "2a", 0.666, 0, 0.3392], ["La", "2a", 0.6961, 0, 0.8075], ["Cu", "2a", 0.2518, 0, 0.9422], ["Cu", "2a", 0.5869, 0, 0.6101], ["Cu", "2a", 0.7636, 0, 0.5292], ["Cu", "2a", 0.915, 0, 0.2737], ["Ga", "2a", 0.0346, 0, 0.6672], ["Ga", "2a", 0.1009, 0, 0.2049], ["Ga", "2a", 0.3261, 0, 0.4757], ["Ga", "2a", 0.3631, 0, 0.3293], ["Ga", "2a", 0.4306, 0, 0.8686], ["Ga", "2a", 0.6701, 0, 0.1468], ["Ga", "2a", 0.6976, 0, 0.9962], ["Ga", "2a", 0.9991, 0, 0.8109]], "relaxed_in": "r²SCAN", "starting_structure": "a guess, made by putting other elements into another crystal's structure, and relaxing or resizing it with learned potentials"}, "values": {"plasma_frequency_eV": 2.13, "rms_fermi_velocity_1e5_m_per_s": 2.77, "resistivity_times_mean_free_path_1e-16_ohm_m2": 35.5, "lowest_plasma_frequency_eV": 1.89, "highest_plasma_frequency_eV": 2.3, "resistivity_times_mean_free_path_along_best_axis_1e-16_ohm_m2": 31.0, "resistivity_times_mean_free_path_along_worst_axis_1e-16_ohm_m2": 44.1}, "ground_state": {"method": "r²SCAN", "program": "dft", "energy_above_hull_meV_per_atom": 30, "magnetic_order": "none"}, "notes_on_the_results": {"notes": ["The plasma frequency is 2.30 eV along b, 2.19 at 20° from [10−1] and 1.89 at 5° from [101], with a root mean square of 2.13. On their own k-mesh, these sums have 0.50 states per eV and atom at the Fermi level.", "The resistivity times λ is 31.0 × 10⁻¹⁶ Ω m² along b, 33.7 at 14° from [10−1] and 44.1 at 11° from [101], with a harmonic mean of 35.5."]}, "run_times": {"this_property": ["r²SCAN single point with band energies, 23 runs (18 atoms, 120 k-points): from 28 s (bands at 64 k-points) to 5.7 min (bands at 1,020 k-points) on 16 vCPUs, summing to 69 min.", "BoltzTraP2, band interpolation and Boltzmann transport, 4 runs (18 atoms, 9 bands): from 2 s (64 irreducible k-points) to 5 s (1,093 irreducible k-points) on 4 vCPUs (AMD EPYC), summing to 12 s.", "BoltzTraP2, band interpolation and Boltzmann transport, 2 runs (18 atoms, 9 bands): 22 s (3,182 irreducible k-points) and 3.2 min (9,182 irreducible k-points) on 32 vCPUs (AMD EPYC).", "Together these used 20 vCPU-hours."]}}